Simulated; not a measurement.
{"formula": "Ba6PSe4", "space_group": "Cmcm", "property": "magnetic ground state among collinear orders", "method": {"name": "r²SCAN+rVV10", "program": "dft", "known_error": "On metals with no moment on V to Ni or in an f shell in our tests, it told rightly whether a magnet has a net moment or is an antiferromagnet in 4 of 7, gave moments to 7 of 18 that have no magnetic order, and made weak magnets' moments several times too large. Its competing phases and elements may have used any of our builds. Put on one zero, their energies agreed within 0.13 meV per atom in nine of ten, but about one magnetic run in fifty ended in another state."}, "notes": ["The moments are spins alone, and a site's is that within a sphere whose radius is about 0.4 of its atom's shortest bond.", "A label such as Ba2 counts that element's sites, in the structure's order.", "The polarisation is averaged over about 0.1 eV.", "r²SCAN+rVV10 can give a metal moments that are too large, or that the real one lacks, and can choose the wrong order."], "caution": "Some of these results are doubtful; see the notes after them.", "values": {"magnetic_order": "ferromagnetic", "kind_of_order_is_decided_in_this_method": false, "net_moment_μB_per_formula_unit": 0.94, "magnetisation_T": 0.027, "site_moments_μB": {"Ba2": 0.06, "Ba4": 0.05}, "spin_polarisation_at_fermi_level_percent": 39, "list_of_orders": [{"order": "parallel spins", "energy_meV_per_magnetic_atom": 0}, {"order": "no moments", "energy_meV_per_magnetic_atom": 50}]}, "structure": {"cell": {"a": 4.615, "b": 15.225, "c": 23.352}, "sites": [["Ba", "4a", 0, 0, 0], ["Ba", "4c", 0, 0.1875, 0.25], ["Ba", "8f", 0, 0.2759, 0.5861], ["Ba", "8f", 0, 0.4466, 0.1706], ["P", "4c", 0, 0.8404, 0.25], ["Se", "8f", 0, 0.0888, 0.1266], ["Se", "8f", 0, 0.361, 0.043]], "relaxed_in": "r²SCAN+rVV10", "starting_structure": "a guess, made by putting other elements into a known structure and scaling its cell"}, "ground_state": {"method": "r²SCAN+rVV10", "program": "dft", "energy_above_hull_meV_per_atom": 50}, "notes_on_the_results": {"notes": ["By their coarse meshes of k-points, the list's energies can be several meV off.", "The magnetic order is undecided, since a rougher run with opposed spins, which are slight within the atomic spheres, ended near or below parallel spins and wasn't followed up. The values are for the lowest of the other states.", "No state is clearly lower than this one, of those found from eight collinear starts. The list's distances and energies, per magnetic atom, are from rougher runs with fewer k-points, on the structure relaxed from parallel spins. With the two compared states relaxed and with the full k-points, the best other state lies 23 meV per magnetic atom higher. Most of the moment lies outside the spheres of the atoms that count as magnetic, so these energies aren't couplings between those atoms' spins. One rougher run, whose opposed spins are slight within the atomic spheres, ended 1.1 meV per magnetic atom below parallel spins, and isn't counted among the other states. So parallel spins may lead by less or not at all. The atoms that count as magnetic here are half of the Ba.", "It isn't a half-metal: the minority spin has a gap of 1.32 eV, but the Fermi level lies 0.12 eV above it."]}}